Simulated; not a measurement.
{"formula": "Au2B2Se3S", "space_group": "C2", "property": "phonon spectrum", "method": {"name": "harmonic phonons by finite displacements in r²SCAN", "program": "Our DFT code for the forces and phonopy 4.13 for the interpolation, with our own scripts for the force constants and sums", "known_error": "In our tests of r²SCAN, 11 of 136 crystals with a measured structure had an imaginary mode, and in 7 crystals whose lowest mode was at 20i to 73i cm⁻¹, VASP's lay within 9 cm⁻¹ of it."}, "notes": ["The force constants are from frozen waves at 6 distinct wavevectors, on a superlattice that is at least 11 Å across.", "The LO–TO splitting is from Born charges and ε∞ found by perturbation theory in our DFT code with r²SCAN.", "The optical frequencies at Γ are without the shift of the longitudinal modes.", "The zone's boundary is listed only where a wave doubles the cell.", "The dispersion's lines are in the reciprocal axes of the conventional cell, and run from Γ up to the wave that doubles the primitive cell. A point with * is interpolated, which is least sure for the lowest branches, and can make a real mode imaginary. At ζ = 0 the longitudinal modes have their shift for that direction. A mode with * that lies below the lowest calculated one may be the interpolation's own error.", "A negative frequency is an imaginary one.", "Wavevectors q are in the reciprocal axes of the conventional cell.", "The values leave out spin–orbit coupling.", "The remaining notes are on the crystal's structure and ground state.", "The gap in r²SCAN is typically 20 to 30% too narrow, by our tests."], "caution": "Some of these results are doubtful; see the notes after them.", "values": {"has_imaginary_modes": true, "most_imaginary_frequency_cm-1": -24, "most_imaginary_at": "Γ", "highest_frequency_cm-1": 627, "optical_frequencies_at_gamma_cm-1": [-24, 39, 45, 71, 94, 99, 170, 173, 203, 203, 208, 214, 235, 301, 321, 468, 480, 500, 531, 560, 589], "highest_longitudinal_frequency_at_gamma_cm-1": 606, "frequencies_at_zone_boundary_cm-1": {"q = (1, 0, 0)": [-14, 28, 43, 45, 58, 75, 136, 142, 149, 150, 160, 175, 175, 193, 208, 224, 284, 316, 463, 490, 505, 526, 598, 627], "q = (1/2, 1/2, 0)": [-10, 23, 48, 49, 54, 72, 92, 115, 146, 153, 167, 175, 188, 198, 222, 236, 293, 320, 473, 492, 512, 536, 546, 614], "q = (1, 0, 1/2)": [13, 29, 39, 52, 56, 71, 84, 120, 150, 163, 172, 175, 199, 207, 214, 236, 285, 313, 467, 469, 534, 555, 564, 582], "q = (0, 0, 1/2)": [19, 20, 27, 45, 56, 77, 121, 122, 144, 154, 154, 159, 181, 211, 213, 227, 313, 316, 468, 482, 512, 557, 564, 592], "q = (1/2, 1/2, 1/2)": [19, 27, 41, 49, 54, 71, 107, 131, 147, 153, 162, 171, 186, 203, 207, 245, 297, 321, 486, 501, 539, 553, 556, 571]}, "dispersion_cm-1": {"(ζ, 0, 0)": {"ζ = 0": [-24, 0, 0, 0, 42, 45, 71, 94, 99, 169, 173, 203, 203, 208, 214, 236, 302, 321, 480, 492, 502, 531, 562, 589], "ζ = 1/6*": [-25, 8, 21, 23, 42, 49, 72, 96, 101, 169, 173, 200, 203, 205, 214, 236, 301, 320, 477, 492, 504, 530, 565, 592], "ζ = 1/4*": [-24, 15, 27, 32, 42, 55, 73, 98, 103, 169, 172, 198, 201, 204, 214, 237, 299, 320, 474, 492, 505, 529, 568, 595], "ζ = 1/2*": [-20, 30, 33, 43, 48, 71, 89, 111, 119, 167, 170, 188, 190, 200, 211, 236, 292, 318, 468, 490, 508, 526, 581, 609], "ζ = 3/4*": [-15, 29, 42, 44, 55, 74, 118, 128, 139, 164, 169, 171, 180, 196, 209, 230, 286, 316, 464, 490, 507, 526, 593, 622], "ζ = 1": [-14, 28, 43, 45, 58, 75, 136, 142, 149, 150, 160, 175, 175, 193, 208, 224, 284, 316, 463, 490, 505, 526, 598, 627]}, "(0, ζ, 0)": {"ζ = 0": [-24, 0, 0, 0, 39, 45, 72, 94, 104, 169, 173, 203, 203, 208, 214, 235, 301, 321, 468, 483, 500, 531, 560, 606], "ζ = 1/12*": [-26, 9, 16, 19, 43, 45, 72, 95, 104, 169, 172, 200, 201, 210, 215, 235, 301, 321, 468, 485, 500, 531, 560, 606], "ζ = 1/4*": [-23, 21, 35, 46, 51, 66, 73, 104, 107, 164, 165, 187, 195, 215, 218, 236, 300, 320, 468, 495, 498, 529, 555, 608], "ζ = 1/2*": [-5, 23, 48, 49, 55, 76, 102, 119, 120, 160, 162, 173, 192, 212, 213, 234, 297, 318, 475, 494, 508, 537, 545, 615], "ζ = 3/4*": [-10, 28, 45, 46, 57, 76, 120, 132, 135, 159, 166, 177, 184, 199, 209, 227, 288, 316, 476, 490, 505, 522, 581, 624], "ζ = 1": [-14, 28, 43, 45, 58, 75, 136, 142, 149, 150, 160, 175, 175, 193, 208, 224, 284, 316, 463, 490, 505, 526, 598, 627]}, "(0, 0, ζ)": {"ζ = 0": [-17, 0, 0, 0, 44, 45, 71, 98, 99, 170, 173, 203, 203, 208, 214, 236, 301, 321, 472, 480, 503, 531, 573, 589], "ζ = 1/12*": [-18, 9, 14, 24, 41, 52, 72, 99, 100, 168, 173, 199, 202, 206, 214, 237, 302, 321, 472, 480, 504, 531, 574, 590], "ζ = 1/8*": [-18, 13, 19, 29, 43, 59, 74, 101, 103, 166, 172, 196, 199, 207, 214, 238, 302, 321, 471, 479, 505, 530, 575, 591], "ζ = 1/4*": [-12, 21, 24, 37, 49, 72, 98, 109, 114, 156, 170, 182, 190, 207, 212, 238, 306, 320, 470, 479, 512, 527, 580, 592], "ζ = 3/8*": [11, 22, 27, 43, 54, 77, 113, 127, 130, 142, 168, 170, 182, 207, 213, 232, 310, 318, 468, 481, 515, 538, 579, 590], "ζ = 1/2": [19, 20, 27, 45, 56, 77, 121, 122, 144, 154, 154, 159, 181, 211, 213, 227, 313, 316, 468, 482, 512, 557, 564, 592]}}, "density_of_states": {"bin_width_cm-1": 40, "percent_of_modes": [9, 15, 6, 10, 14, 11, 1, 8, 1, 0, 0, 4, 7, 7, 5, 2], "percent_imaginary": 1.6}, "mean_frequency_cm-1": null, "zero_point_energy_meV_per_atom": null, "vibrational_entropy_J_per_K_mol_atoms": null, "isochoric_heat_capacity_J_per_K_mol_atoms": null}, "structure": {"cell": {"a": 10.797, "b": 5.687, "c": 5.507, "beta": 120.98}, "sites": [["Au", "4c", 0.1133, 0, 0.7947], ["B", "4c", 0.1219, 0.5025, 0.3771], ["Se", "2a", 0, 0.69, 0], ["Se", "4c", 0.2313, 0.2325, 0.3024], ["S", "2b", 0, 0.3539, 0.5]], "relaxed_in": "r²SCAN", "starting_structure": "a guess, made by putting other elements into a structure that a learned potential had relaxed, and scaling its cell"}, "ground_state": {"method": "r²SCAN", "program": "our DFT code", "energy_above_hull_meV_per_atom": 235, "magnetic_order": "none"}, "notes_on_the_results": {"notes": ["There are imaginary modes at 3 of the 6 wavevectors that were calculated. The lowest calculated mode is 24i cm⁻¹ at Γ. It has 68% of its kinetic energy on Au and 28% on Se. Au moves furthest. So the crystal would probably distort at 0 K, unless zero-point motion prevents it. Heat can make such a structure stable, which harmonic phonons can't show.", "The sums over the modes don't count as values, since they need every mode to be real. With every imaginary mode, which is 1.6% of all, taken as a real one of the same size, the sums over the zone give a mean frequency of 239 cm⁻¹, a zero-point energy of 44.5 meV per atom, and at 298 K an entropy of 33.7 and a heat capacity of 21.5 J/(K·mol of atoms). The lowest gap in the spectrum runs from 245 to 282 cm⁻¹.", "The remaining notes are on the crystal's structure and ground state.", "The crystal's relaxation moved far from the starting structure."]}, "run_times": {"this_property": ["Our DFT code, r²SCAN single point, 27 runs (8 atoms, 192 k-points): 16 to 21 s each on 4 vCPUs (AMD EPYC), summing to 8.2 min.", "Our DFT code, r²SCAN single point, 87 runs (16 atoms, 96 k-points): 8 to 25 s each on 16 vCPUs, summing to 19 min.", "Our DFT code, r²SCAN DFPT permittivity and Born charges with their ground state (8 atoms, 144 k-points, further k-points of its own for the field's response): 44 s on 16 vCPUs (AMD EPYC).", "phonopy, phonon spectrum and thermal properties from given force constants (8 atoms): 4 s on 4 vCPUs (AMD EPYC).", "phonopy, phonon density of states from given force constants (8 atoms): 2 s on 4 vCPUs (AMD EPYC).", "phonopy, phonon dispersion from given force constants (8 atoms): 2 s on 4 vCPUs (AMD EPYC).", "Together these used 5.8 vCPU-hours."]}}